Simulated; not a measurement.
{"formula": "Y4Ru3", "space_group": "I-43m", "property": "orbital make-up of the electronic states", "method": {"name": "r²SCAN, with Löwdin's projections of the states", "program": "our DFT code", "known_error": "In our tests on 61 crystals, our DFT code and VASP agreed within 0.05 eV on a centre and 1 point on a share nine times in ten, but another choice of orbitals often changes a share by 10 to 60% of itself, and typically moves a centre by 0.1 eV, or by 0.3 for an early metal's d and 0.7 for a metal's p."}, "notes": ["Our DFT code projects the states on free atoms' orbitals, made orthogonal by Löwdin's method, and our own script averages over energy, so counts and shares are approximate.", "A shell's centre is the mean energy of the middle 80% of its filled states, over all its element's atoms, and its marks are the means around their 10% and 90% points. Its count includes its share of the bonds, so a formally empty shell has one too.", "Energies are from the Fermi level, and states are counted down to −12 eV, or −17 for Y 4d. A shell may have gaps between its marks, so its centre is a mean and needn't be a level. Weight in a distant band can pull a mark far out, and the centre too.", "Densities of states are of both spins, and are converged to about 5%, except beside narrow peaks and in dips. Those at the Fermi level are averaged over about 0.1 eV, so beside a steep edge they take in its tail.", "The rest of the states lies in shells that aren't named, such as most elements' outer s, or in no orbital, as between the atoms. Most metals' empty p shells aren't projected on, so their neighbours' counts and shares take in part of that weight.", "The d shell of Y is wide enough to take in part of the neighbours' states, so its weight in the filled states and at the Fermi level can be too high."], "caution": "The crystal's structure or ground state is in some doubt; see the notes after the results.", "structure": {"cell": {"a": 6.73}, "sites": [["Y", "8c", 0.2082, 0.2082, 0.2082], ["Ru", "6b", 0, 0.5, 0.5]], "relaxed_in": "r²SCAN", "starting_structure": "a guess, made by putting other elements into another crystal's structure, and relaxing or resizing it with learned potentials"}, "values": {"filled_shells": {"Y 4d": {"electrons_per_atom": 2.0, "centre_eV": -1.91, "lower_mark_eV": -3.0, "upper_mark_eV": -0.6}, "Ru 4d": {"electrons_per_atom": 7.6, "centre_eV": -1.69, "lower_mark_eV": -2.7, "upper_mark_eV": -0.8}}, "states_at_the_fermi_level_per_eV_per_atom": 0.48, "mean_states_per_eV_per_atom_in_ranges_from_the_fermi_level": {"−1.5 to 0 eV": 1.27, "−0.3 to 0 eV": 0.47, "0 to 0.3 eV": 0.53, "0 to 1.5 eV": 0.59}, "shares_at_the_fermi_level_percent": {"Y 4d": 42, "Ru 4d": 35, "the rest": 24}, "states_at_the_fermi_level_per_eV_per_atom_of_its_element": {"Y 4d": 0.35, "Ru 4d": 0.39}}, "ground_state": {"method": "r²SCAN", "program": "our DFT code", "energy_above_hull_meV_per_atom": 1, "magnetic_order": "none"}, "notes_on_the_results": {"notes": ["Within 1.5 eV of the Fermi level the density of states, per eV and atom and averaged over about 0.1 eV, is highest (2.56) at −1.00 eV. It stays above half of that from −2.83 to −0.73 eV, which reaches beyond those 1.5 eV. Within 1.5 eV of the Fermi level it is lowest (0.43) at +0.35 eV.", "The remaining notes are on the crystal's structure and ground state.", "Learned potentials relaxed some other structures of this formula and put them higher, and DFT didn't calculate them, so one may still be lower."]}, "run_times": {"this_property": ["Our DFT code, r²SCAN single point with density of states (7 atoms, 8×8×8 k-mesh, 14×14×14 k-mesh for the density of states): 38 s on 4 vCPUs (AMD EPYC)."]}}